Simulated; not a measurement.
{"formula": "Sr2Nb2O7", "space_group": "Cmcm", "property": "core-level binding energy in X-ray photoemission", "of": {"line": "Nb 3d5/2"}, "method": {"name": "HSE06 without the valence electrons' spin–orbit coupling, with a core electron taken out of one atom in a supercell of 88 atoms, and the valence electrons relaxed (ΔSCF)", "program": "dft", "known_error": "In our tests without moments, this calculation in HSE06 put 15 measured lines of elements past Ti too low by 0.4 to 2.8 eV, so only differences between one element's crystals should be set against measurements."}, "notes": ["The hole leaves the supercell charged. The DFT code adds 0.40 eV for its periodic images, with the electrons' permittivity of 4.2 to 4.7 that it gives in r²SCAN.", "Counted from the valence band's top, an energy tells as much of that top as of the atom's charge, and a spectrum that is counted from the Fermi level would lie higher.", "The sites of Nb are numbered as the structure lists them, and a value without a site is the mean over its atoms.", "The energies are the calculation's own, with no measured line to set their scale. In the supercell, the DFT code's search for a lower state of the electrons was off. Satellites, vibrations and surfaces are left out.", "The remaining notes are on the crystal's structure and ground state.", "The gap in r²SCAN is typically 20 to 30% too narrow, by our tests."], "structure": {"cell": {"a": 3.968, "b": 27.192, "c": 5.706}, "sites": [["Sr", "4c", 0, 0.2881, 0.25], ["Sr", "4c", 0, 0.5528, 0.25], ["Nb", "4c", 0, 0.1608, 0.25], ["Nb", "4c", 0, 0.9444, 0.25], ["O", "4a", 0, 0, 0], ["O", "4c", 0, 0.4528, 0.25], ["O", "4c", 0, 0.6504, 0.25], ["O", "8f", 0, 0.0997, 0.0071], ["O", "8f", 0, 0.2072, 0.0117]], "relaxed_in": "r²SCAN", "starting_structure": "a guess, made by putting other elements into another crystal's structure, and relaxing or resizing it with learned potentials"}, "values": {"binding_energy_from_the_valence_band_top_eV": 203.19, "binding_energy_from_the_valence_band_top_by_site_eV": {"Nb1": 203.16, "Nb2": 203.21}, "counted_from": "the valence band's top"}, "ground_state": {"method": "r²SCAN", "program": "dft", "energy_above_hull_meV_per_atom": 6, "magnetic_order": "none"}, "notes_on_the_results": {"notes": ["The same calculation in plain r²SCAN gives a mean of 204.95 eV. Part of that difference is the core's own, and alike in all of the element's crystals.", "The remaining notes are on the crystal's structure and ground state.", "The crystal lies 6 meV per atom above another structure of this formula, in space group Pna2_1."]}, "run_times": {"this_property": ["HSE06 single point (22 atoms, 16 k-points): 20 s on 16 vCPUs (AMD EPYC).", "r²SCAN DFPT permittivity and Born charges with their ground state (22 atoms, 80 k-points, further k-points of its own for the field's response): 28 s on 16 vCPUs (AMD EPYC).", "pydefect, image-charge correction: 2 s on 4 vCPUs (AMD EPYC).", "HSE06 ΔSCF core-level binding energy from a ground state and a spin-polarised core-hole run, 2 runs (88 atoms, 4 k-points): 33 to 36 min each on 32 vCPUs (AMD EPYC).", "r²SCAN single point (22 atoms, 16 k-points): 8 s on 4 vCPUs (AMD EPYC).", "r²SCAN ΔSCF core-level binding energy from a ground state and a spin-polarised core-hole run, 2 runs (88 atoms, 4 k-points): 80 to 96 s each on 16 vCPUs (AMD EPYC).", "Together these used 38 vCPU-hours."]}}